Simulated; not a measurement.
{"series": "Competing phases: a (hkl) superlattice of rock-salt MgO and BeO, with 1 and 1 planes of cations in turn, stress-free", "what_changes": "the layers' plane", "about": "These values are gathered from the members' own records, and the series may have further members that aren't given here. A pair of members is compared in the methods that have both. The methods disagree on it if two put it in opposite orders, each by more than any stated margin, and it's otherwise too close to tell if one is within that margin. Signs are counted likewise. A percentage is null where the mean size is within the margin. Agreement between methods doesn't show that they're right.", "quantities": [{"quantity": "its energy over the compounds into which it could split, in meV per formula unit", "methods_and_checks": ["DFT in VASP at 0 K, in small ordered cells, from structures that the learned potential PET-MAD proposed. Each functional has its own relaxations, but for HSE06, which is on the r²SCAN+rVV10 structures. For such cells it has no check against measurements."], "members": [{"member": "(001)", "note": "From one start PBEsol relaxed the rock-salt cell into another structure, 200 meV per formula unit lower.", "r²SCAN+rVV10": 483.3, "PBEsol": 471.0, "LDA": 505.7, "HSE06": 459.2}, {"member": "(110)", "note": "From one start PBEsol relaxed the rock-salt cell into another structure, 200 meV per formula unit lower.", "r²SCAN+rVV10": 483.3, "PBEsol": 471.0, "LDA": 505.7, "HSE06": 459.2}, {"member": "(111)", "note": "It has no value, as its own record explains."}], "agreement": {"margin": 1.5, "all methods": {"on_each_member's_sign": {"agree": 2, "disagree": 0}, "on_each_pair's_order": {"agree": 0, "disagree": 0, "too_close_to_tell": 1}}, "PBEsol against r²SCAN+rVV10": {"on_each_member's_sign": {"agree": 2, "disagree": 0}, "on_each_pair's_order": {"agree": 0, "disagree": 0, "too_close_to_tell": 1}, "mean_difference": -12.3, "mean_absolute_difference_as_percent_of_the_mean_size": 2.5, "mean_absolute_difference_in_changes_between_members_as_percent_of_their_mean_size": null}, "LDA against r²SCAN+rVV10": {"on_each_member's_sign": {"agree": 2, "disagree": 0}, "on_each_pair's_order": {"agree": 0, "disagree": 0, "too_close_to_tell": 1}, "mean_difference": 22.4, "mean_absolute_difference_as_percent_of_the_mean_size": 4.6, "mean_absolute_difference_in_changes_between_members_as_percent_of_their_mean_size": null}, "HSE06 against r²SCAN+rVV10": {"on_each_member's_sign": {"agree": 2, "disagree": 0}, "on_each_pair's_order": {"agree": 0, "disagree": 0, "too_close_to_tell": 1}, "mean_difference": -24.1, "mean_absolute_difference_as_percent_of_the_mean_size": 5.0, "mean_absolute_difference_in_changes_between_members_as_percent_of_their_mean_size": null}}}]}